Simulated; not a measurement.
{"title": "Ordered monolayers of R–PO(OH)₂ (R = dodecyl) on bare Co(0001)", "method": "Plane-wave PAW DFT in VASP 6.6.1, at 0 K with no vibrations. rev-vdW-DF2 relaxed the structures, and r²SCAN+rVV10, optB88-vdW and BEEF-vdW are single points on those. The three vdW-DFs use VASP's recommended PAW datasets at 500 eV, and r²SCAN+rVV10 harder ones at 600 eV. The single points have real-space projectors, a dipole correction and on a metal a finer mesh of k-points than the relaxations. Smearing is Gaussian, of 0.15 eV on a metal and otherwise 0.03, and energies are extrapolated to none. At each density, rigid molecules with extended chains were packed from random starts, the learned potential PET-MAD-S with D3 relaxed and varied the best of those, and DFT relaxed the lowest few. The free molecule is the lowest of up to four conformers, with its chain extended. The face is a ferromagnet, with collinear spins.", "known_errors": "This kind of calculation missed our marks against measured monolayers, each of which was compared at its measured density, or else at the one with the lowest energy per molecule. For 33 layers the change of work function was off by 0.5 to 0.6 eV (69 to 87%, by the functional), mostly too negative, which is about as poor as guessing one value. Only 8 of those were measured from a clean face, and there rev-vdW-DF2 was off by 0.4 eV (56%). The tilts of 22 were off by 23° (109%), mostly too large. The thicknesses of 13 were off by 18%, and the densities of 18 by 19%, both mostly too small. The energies are unchecked. A second, harder search of 55 random layers found a packing over 0.1 eV lower for 3 of them, by up to 0.3 eV (16%). It moved their changes of work function, which depend strongly on the packing, by about 0.14 eV (12%) on average, and by up to 1.6 eV. Finer k-points moved 16 layers' energies by at most 0.02 eV (0.3% on average). The layer is a perfect crystal with at most three molecules in its cell, on a flat face. So small a cell can space the heads unevenly, which overstates a layer's crowding. A real layer has disordered chains, domains and pinholes, and may rebuild the face, as thiolates do on Cu, Ag and Au by binding adatoms. The search started from the stated form of the head, with acidic protons free to move, so another form may be lower. No barrier to forming the layer, or to its falling apart, was calculated. The energies leave out the entropy that a gas loses on binding, and any solvent, so they don't by themselves say which density forms. ", "face": {"name": "bare Co(0001)", "made": "The slab was cut from the bulk crystal, with 4 atomic layers. The lowest 2 are held at the bulk's places. It keeps the lattice constants of r²SCAN+rVV10, and was relaxed again in each layer's own cell."}, "molecule": {"formula": "C₁₂H₂₇O₃P", "smiles": "OP(=O)(O)CCCCCCCCCCCC", "R": "dodecyl"}, "equation": "R–PO(OH)₂ → RPO₃* + H₂", "notation": "* marks what is on the face, and a negative energy is downhill from the clean face and the gas. A tilt is from the face's normal, and the thickness runs from the clean face's highest atom to each molecule's highest, both other than H, and is averaged over the cell's molecules. The change of work function is that of the vacuum level over the face, against that under the slab. The change of moment is the whole cell's spin less the clean slab's, and is uncertain by about 0.2 μB, a third of a thiolate's.", "layers": [{"molecules_per_nm²": 4.76, "area_per_molecule_Å²": 21.0, "molecules_in_the_cell": 1, "k_points": "10×10, and 7×7 in r²SCAN+rVV10", "energy_of_the_equation_per_molecule_eV": {"rev-vdW-DF2": -2.34, "r²SCAN+rVV10": -2.88, "optB88-vdW": -2.92, "BEEF-vdW": -1.62}, "energy_per_area_in_rev-vdW-DF2_eV_per_nm²": -11.1, "change_of_work_function_eV": {"rev-vdW-DF2": -1.86, "r²SCAN+rVV10": -1.87, "optB88-vdW": -1.78, "BEEF-vdW": -1.59}, "change_of_moment_per_molecule_μB": {"rev-vdW-DF2": 0.7, "r²SCAN+rVV10": 0.9, "optB88-vdW": 0.6, "BEEF-vdW": 0.7}, "work_function_of_the_clean_slab_eV": {"rev-vdW-DF2": 5.22, "r²SCAN+rVV10": 5.09, "optB88-vdW": 5.24, "BEEF-vdW": 5.13}, "tilt_of_each_tail_degrees": [36], "thickness_Å": 15.2, "gauche_bonds_within_the_cell's_tails": 0, "each_molecule's_bonds_to_the_face_Å": ["O–Co 2.02, O–Co 2.05, O–Co 2.08, O–Co 2.13, O–Co 2.15, O–Co 2.18"], "packings_relaxed_with_the_potential": 79, "DFT's_other_packings_above_it_eV_per_molecule": [0.0, 0.12]}, {"molecules_per_nm²": 3.81, "area_per_molecule_Å²": 26.3, "molecules_in_the_cell": 1, "k_points": "7×10, and 5×7 in r²SCAN+rVV10", "energy_of_the_equation_per_molecule_eV": {"rev-vdW-DF2": -1.82, "r²SCAN+rVV10": -1.88, "optB88-vdW": -2.31, "BEEF-vdW": -1.24}, "energy_per_area_in_rev-vdW-DF2_eV_per_nm²": -6.9, "change_of_work_function_eV": {"rev-vdW-DF2": -0.88, "r²SCAN+rVV10": -0.81, "optB88-vdW": -0.81, "BEEF-vdW": -0.63}, "change_of_moment_per_molecule_μB": {"rev-vdW-DF2": 0.2, "r²SCAN+rVV10": 0.6, "optB88-vdW": 0.2, "BEEF-vdW": 0.3}, "work_function_of_the_clean_slab_eV": {"rev-vdW-DF2": 5.22, "r²SCAN+rVV10": 5.12, "optB88-vdW": 5.23, "BEEF-vdW": 5.14}, "tilt_of_each_tail_degrees": [45], "thickness_Å": 13.8, "gauche_bonds_within_the_cell's_tails": 0, "each_molecule's_bonds_to_the_face_Å": ["O–Co 1.90, O–Co 1.91, O–Co 1.93"], "packings_relaxed_with_the_potential": 80, "DFT's_other_packings_above_it_eV_per_molecule": [0.01, 0.06]}, {"molecules_per_nm²": 3.17, "area_per_molecule_Å²": 31.5, "molecules_in_the_cell": 1, "k_points": "7×9, and 5×6 in r²SCAN+rVV10", "energy_of_the_equation_per_molecule_eV": {"rev-vdW-DF2": -2.09, "r²SCAN+rVV10": -2.21, "optB88-vdW": -2.59, "BEEF-vdW": -1.48}, "energy_per_area_in_rev-vdW-DF2_eV_per_nm²": -6.6, "change_of_work_function_eV": {"rev-vdW-DF2": -1.06, "r²SCAN+rVV10": -1.09, "optB88-vdW": -1.01, "BEEF-vdW": -0.85}, "change_of_moment_per_molecule_μB": {"rev-vdW-DF2": 0.1, "r²SCAN+rVV10": 0.8, "optB88-vdW": 0.1, "BEEF-vdW": 0.2}, "work_function_of_the_clean_slab_eV": {"rev-vdW-DF2": 5.23, "r²SCAN+rVV10": 5.11, "optB88-vdW": 5.24, "BEEF-vdW": 5.14}, "tilt_of_each_tail_degrees": [56], "thickness_Å": 11.5, "gauche_bonds_within_the_cell's_tails": 0, "each_molecule's_bonds_to_the_face_Å": ["O–Co 1.98, O–Co 2.00, O–Co 2.03, O–Co 2.05"], "packings_relaxed_with_the_potential": 80, "DFT's_other_packings_above_it_eV_per_molecule": [0.03]}], "between_the_densities": {"molecules_per_nm²_with_the_lowest_energy_per_molecule": {"rev-vdW-DF2": 4.76, "r²SCAN+rVV10": 4.76, "optB88-vdW": 4.76, "BEEF-vdW": 4.76}, "one_density_is_within_0.05_eV_of_the_lowest_in_every_method": true, "energy_of_each_added_molecule_eV": {"from 3.17 to 3.81 per nm²": {"rev-vdW-DF2": -0.5, "r²SCAN+rVV10": -0.2, "optB88-vdW": -0.9, "BEEF-vdW": -0.1}, "from 3.81 to 4.76 per nm²": {"rev-vdW-DF2": -4.4, "r²SCAN+rVV10": -6.9, "optB88-vdW": -5.4, "BEEF-vdW": -3.1}}, "note": "An added molecule's energy is a small difference between two layers, which magnifies their errors several times."}, "structure_of_one_layer": {"molecules_per_nm²": 4.76, "cell_Å": [[2.463, 4.267, 0.0], [-4.927, 0.0, 0.0], [0.0, 0.0, 42.0]], "atoms_Å": ["Co -2.46 1.42 1.00 held", "Co -1.23 0.71 3.00 held", "Co -2.49 1.43 5.04", "Co -1.33 0.72 6.92", "Co 0.00 1.42 1.00 held", "Co -3.69 0.71 3.00 held", "Co 0.00 1.39 5.03", "Co -3.68 0.71 7.53", "Co -1.23 3.56 1.00 held", "Co 0.00 2.84 3.00 held", "Co -1.20 3.57 5.03", "Co 0.05 2.75 6.90", "Co 1.23 3.56 1.00 held", "Co -2.46 2.84 3.00 held", "Co 1.23 3.56 4.99", "Co -2.39 2.93 6.90", "O 2.73 3.58 8.83", "P 1.25 3.55 9.33", "O 0.49 4.83 8.88", "O 0.52 2.27 8.80", "C 1.27 3.40 11.12", "C -0.10 3.15 11.75", "C 0.03 2.60 13.17", "C -1.31 2.29 13.85", "C -1.15 1.67 15.23", "C -2.47 1.33 15.92", "C -2.29 0.68 17.29", "C -3.61 0.35 17.99", "C -3.42 -0.30 19.36", "C -4.72 -0.63 20.07", "C -4.52 -1.27 21.45", "C -5.83 -1.57 22.17", "H 1.94 2.53 11.30", "H 1.77 4.28 11.55", "H -0.66 2.44 11.12", "H -0.69 4.09 11.75", "H 0.60 3.31 13.80", "H 0.64 1.68 13.14", "H -1.92 3.21 13.92", "H -1.89 1.59 13.20", "H -0.56 2.35 15.88", "H -0.54 0.74 15.15", "H -3.06 0.66 15.27", "H -3.07 2.26 16.02", "H -1.70 1.36 17.94", "H -1.69 -0.24 17.18", "H -4.21 1.27 18.10", "H -4.21 -0.32 17.34", "H -2.81 0.37 20.00", "H -2.82 -1.23 19.24", "H -5.32 0.30 20.19", "H -5.33 -1.30 19.44", "H -3.93 -2.20 21.33", "H -3.90 -0.60 22.07", "H -5.65 -2.05 23.15", "H -6.41 -0.65 22.35", "H -6.46 -2.25 21.58"]}, "run_times": ["rev-vdW-DF2 relaxation of a molecule in VASP, with the learned potential PET-MAD-S choosing the steps, 4 runs (43 atoms): 391 to 605 s each on 32 vCPUs (AMD EPYC, Intel Xeon).", "single points of a molecule in VASP, in rev-vdW-DF2, optB88-vdW, BEEF-vdW (43 atoms): 412 s on 32 vCPUs (AMD EPYC).", "single points of a molecule in VASP, in r²SCAN+rVV10 (43 atoms): 683 s on 32 vCPUs (AMD EPYC).", "rev-vdW-DF2 relaxation of a molecule in VASP, with the learned potential PET-MAD-S choosing the steps (2 atoms): 160 s on 8 vCPUs (AMD EPYC).", "single points of a molecule in VASP, in rev-vdW-DF2, optB88-vdW, BEEF-vdW (2 atoms): 206 s on 8 vCPUs (AMD EPYC).", "single points of a molecule in VASP, in r²SCAN+rVV10 (2 atoms): 183 s on 8 vCPUs (AMD EPYC).", "search over packings with the learned potential PET-MAD-S and D3, 3 runs (57 to 65 atoms): 270 to 516 s each on 16 vCPUs (AMD EPYC).", "rev-vdW-DF2 relaxation in VASP, with the learned potential PET-MAD-S choosing the steps, 9 runs (57 to 65 atoms): 3,503 to 32,811 s each on 32 vCPUs (AMD EPYC, Intel Xeon).", "rev-vdW-DF2 relaxation in VASP, with the learned potential PET-MAD-S choosing the steps, 7 runs (16 to 24 atoms): 2,602 to 5,184 s each on 16 vCPUs (AMD EPYC).", "single points in VASP, in rev-vdW-DF2, optB88-vdW, BEEF-vdW, with spin, 6 runs (16 to 65 atoms): 3,616 to 8,391 s each on 32 vCPUs (AMD EPYC).", "single points in VASP, in r²SCAN+rVV10, with spin, 6 runs (16 to 65 atoms): 5,412 to 11,306 s each on 32 vCPUs (AMD EPYC, Intel Xeon)."]}